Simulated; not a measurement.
{"series": "Competing phases: perovskite CaTiO₃ with 2 Na for Ca in 8 formula units, made neutral, with its cations in a quasi-random order, stress-free", "what_changes": "what makes it neutral", "about": "These values are gathered from the members' own records, and the series may have further members that aren't given here. A pair of members is compared in the methods that have both. The methods disagree on it if two put it in opposite orders, each by more than any stated margin, and it's otherwise too close to tell if one is within that margin. Signs are counted likewise. A percentage is null where the mean size is within the margin. Agreement between methods doesn't show that they're right.", "quantities": [{"quantity": "its energy over the compounds into which it could split, in meV per formula unit", "methods_and_checks": ["DFT in VASP at 0 K, in small ordered cells, from structures that the learned potential PET-MAD proposed. Each functional has its own relaxations, but for HSE06, which is on the r²SCAN+rVV10 structures. For such cells it has no check against measurements. A doped cell is one arrangement in one shape of cell, either of which can decide the sign of a change."], "members": [{"member": "2 Nb for Ti", "note": "As the cell repeats, its added Na and Nb atoms form endless rows of sites under 4 Å apart. ", "r²SCAN+rVV10": 33.3, "PBEsol": 29.9, "LDA": 31.2, "HSE06": 30.0}, {"member": "2 Ta for Ti", "note": "As the cell repeats, its added Na and Ta atoms form endless rows of sites under 4 Å apart. ", "r²SCAN+rVV10": 39.4, "PBEsol": 36.5, "LDA": 41.8, "HSE06": 31.3}], "agreement": {"margin": 1.5, "all methods": {"on_each_member's_sign": {"agree": 2, "disagree": 0}, "on_each_pair's_order": {"agree": 0, "disagree": 0, "too_close_to_tell": 1}}, "PBEsol against r²SCAN+rVV10": {"on_each_member's_sign": {"agree": 2, "disagree": 0}, "on_each_pair's_order": {"agree": 1, "disagree": 0}, "mean_difference": -3.15, "mean_absolute_difference_as_percent_of_the_mean_size": 8.7, "mean_absolute_difference_in_changes_between_members_as_percent_of_their_mean_size": 8.2}, "LDA against r²SCAN+rVV10": {"on_each_member's_sign": {"agree": 2, "disagree": 0}, "on_each_pair's_order": {"agree": 1, "disagree": 0}, "mean_difference": 0.15, "mean_absolute_difference_as_percent_of_the_mean_size": 6.2, "mean_absolute_difference_in_changes_between_members_as_percent_of_their_mean_size": 73.8}, "HSE06 against r²SCAN+rVV10": {"on_each_member's_sign": {"agree": 2, "disagree": 0}, "on_each_pair's_order": {"agree": 0, "disagree": 0, "too_close_to_tell": 1}, "mean_difference": -5.7, "mean_absolute_difference_as_percent_of_the_mean_size": 15.7, "mean_absolute_difference_in_changes_between_members_as_percent_of_their_mean_size": 78.7}}}]}